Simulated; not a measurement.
{"formula": "Rb2PaAt6", "space_group": "Fm-3m", "property": "effective masses", "method": {"name": "r²SCAN+rVV10 without spin–orbit coupling or phonons, as the bare bands' conductivity masses, averaged over each edge's carriers at 300 K", "program": "The DFT code and BoltzTraP2 26.3.1"}, "notes": ["The distance to the next band is the least at one k-point, among the states within 0.1 eV of the edge.", "The masses are averaged over magnetic domains.", "The moments are held in their order, which a real crystal may have lost at 300 K. Another order, even of nearly the same energy, can halve or double a heavy mass.", "Values are capped at 50 mₑ. A heavier mass is only rough, and the interpolation's noise can make it far too light.", "In reality an actinide's 5f bands are much changed by spin–orbit coupling and by correlation, which are left out, so the figures for any edge that is made of them are only a rough guide.", "The remaining notes are on the crystal's structure and ground state.", "Nearly all the compounds of At from which the hull is built are copies of like elements' compounds, so a missing competing phase is likelier than usual.", "Few compounds of Pa have been made, so a missing competing phase is likelier than usual.", "Spin–orbit coupling, left out unless a result names it, is strong in At. In our r²SCAN tests it raised four astatides' formation energies by 0.2 eV per At atom, lowered KAtF₄'s by as much, and narrowed the astatides' gaps by up to 0.9 eV.", "A partly filled 5f shell has several states in r²SCAN, and a calculation can end in one that is up to 0.1 eV per atom above the lowest, with another gap and another ranking of the magnetic orders.", "With moments on an open 5f shell, the gap in r²SCAN+rVV10 was typically one to two thirds of HSE06's in our tests, both without spin–orbit coupling, which may narrow them.", "With spin–orbit coupling a gap in r²SCAN+rVV10 is usually too narrow, so it needn't be nearer the real one than the gap without.", "r²SCAN+rVV10 can choose the wrong magnetic order, or give one to a crystal that really has none."], "caution": "Some of these results are doubtful; see the notes after them.", "values": {"electron_mass_mₑ": 6.8, "electron_density_of_states_mass_mₑ": 8.3, "effective_density_of_conduction_states_at_300_K_per_cm3": 6e+20, "distance_to_the_next_conduction_band_of_its_spin_eV": 0.0, "hole_mass_mₑ": "over 50", "hole_density_of_states_mass_mₑ": 19, "effective_density_of_valence_states_at_300_K_per_cm3": 2.1e+21, "distance_to_the_next_valence_band_of_its_spin_eV": 1.01}, "structure": {"cell": {"a": 12.08}, "sites": [["Rb", "8c", 0.25, 0.25, 0.25], ["Pa", "4a", 0, 0, 0], ["At", "24e", 0.2574, 0, 0]], "relaxed_in": "r²SCAN+rVV10", "starting_structure": "a guess, made by putting other elements into another crystal's structure, with its cell estimated from like compounds, by learned potentials and a fit to DFT's volumes"}, "ground_state": {"method": "r²SCAN+rVV10", "program": "dft", "energy_above_hull_meV_per_atom": 0, "magnetic_order": "antiferromagnetic"}, "notes_on_the_results": {"notes": ["Holes: 7300 mₑ in all directions. Their density-of-states mass, with all bands and valleys, is 19.1 mₑ. At the edge's own wavevector, the next band of its spin lies 1.45 eV lower. Among the states within 0.1 eV of the edge, that vertical distance falls to about 1.01 eV.", "HSE06 puts a band edge in another valley, so the masses may differ from these.", "The gap of these bands, 1.11 eV, is well under HSE06's, 3.13, so their edges may be other states than the real ones, or have other shapes.", "The magnetic cell is twice as large as the crystal's primitive cell. That folds the bands, so the next band can be the same one, brought from another wavevector.", "The remaining notes are on the crystal's structure and ground state.", "The ground state's moments on protactinium are the spins alone, without the orbital moments that spin–orbit coupling brings. The real moments on protactinium, and their order, may be quite different, or they may vanish.", "The spins lie 8.5 Å or more apart and hardly couple, so they would be paramagnetic at all but the lowest temperatures.", "The ground state's band edges weren't searched for again with spin–orbit coupling, so its gap with that may be too wide."], "on_the_method": {"known_error": "We have no test on magnets or on bands as narrow as its electrons' and holes', whose masses depend strongly on the functional, and whose real carriers often hop as small polarons."}}, "run_times": {"this_property": ["r²SCAN+rVV10 single point with band energies, 6 runs (18 atoms, 54 k-points, spin-polarised): from 61 s (bands at 1 k-point) to 9.8 min (bands at 320 k-points) on 16 vCPUs (Intel Xeon), summing to 31 min.", "BoltzTraP2, band interpolation and Boltzmann transport (18 atoms, 8 bands, 242 irreducible k-points): 4 s on 4 vCPUs (Intel Xeon).", "Together these used 8.3 vCPU-hours."]}}